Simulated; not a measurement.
{"material": "F-43m AlAs(110) on P-4m2 AlInAs₂(112) [zincblende (110)]", "family": "junctions of semiconductors and insulators", "design": {"substrate": "AlInAs2", "film": "AlAs", "fit": 1}, "method": "One abrupt interface between two stoichiometric slabs in vacuum, at 0 K, with the film strained to the substrate. Indices are on the axes of each space group's standard setting. Each crystal was relaxed beforehand in r²SCAN+rVV10 in VASP. The learned potential PET-MAD ranked its faces and endings, and with D3 chose the arrangement, and but for magnetic metals and some other magnets set the film's thinning and inner displacements and each slab's far face, which DFT holds as they are. r²SCAN+rVV10 in our DFT code (PAW, 480 eV, dipole correction) relaxed up to 6 Å on each side of the interface, and the same atoms of each slab alone, for up to three pairs of endings. The values are those of the pair with the highest work of separation less the cost of its two cuts, which is the potential's less what the bare slabs gain in DFT. Band edges are those of the unstrained bulk crystals in HSE06, plus any spin–orbit shift from r²SCAN in VASP, lined up by the atoms' potentials in each slab's middle, and followed to the interface along any field there.", "check_against_measurements": {"summary": "The valence offsets were compared with published measurements on 103 pairs, whatever face was measured, and the conduction offsets on 40, many of them derived from measured gaps. They were 0.91 and 0.93 eV off (root mean square). Half of the valence offsets were within 0.38 eV, but 19 missed by over 1 eV, and the worst by 3.9 eV. Sorted afterwards, those with a face that is said to be made neutral by a partly filled plane, or with a warning of a field, did no better than predicting no change, and those with a gap of over 6 eV were about 1.2 eV off. The work and the dipole are unchecked. About a fifth of the library was added after this comparison: most of its magnets, ordered alloys and semimetals, every crystal of over 24 atoms, and those with Pr, Nd or a noble gas.", "properties": {"valence offset": {"bar": "missed, with a mean error in a change of 0.92 eV, against a bar of 0.35 and 1.76 for predicting no change", "least_change_taken_as_resolved": "0.95 eV"}, "conduction offset": {"bar": "missed, with a mean error in a change of 0.70 eV, against a bar of 0.35 and 1.42 for predicting no change", "least_change_taken_as_resolved": "0.95 eV"}}}, "known_limit": "Our DFT code often warns that a k-mesh, which is shifted off Γ, lacks the crystal's symmetry. For 107 bulk crystals with that warning, the HSE06 gaps were within 0.1 eV of VASP's. Its effect on the slabs is untested.", "warnings": ["AlInAs₂ is a small ordered cell, which stands for a crystal whose mixed atoms are usually disordered. Its gap and band edges may differ from a random one's by a few tenths of an eV.", "Nothing tests how far the two crystals would react in time, or whether this interface could be grown. Other faces, endings or oxygen contents can give very different values."], "substrate": {"formula": "AlInAs2", "space_group": "P-4m2", "lattice_lengths_A": [4.14, 4.14, 5.898], "face": "(112)", "cells_in_the_ending": 1, "outer_planes_before_relaxing": "AlInAs₂, AlInAs₂ at 2.2 Å", "on_the_relaxed_bare_face": "each element's outermost atom lies at a depth of 0.0 Å for As, 0.7 Å for In and 0.8 Å for Al", "hse06_gap_eV": 1.4, "r2scan_rvv10_gap_without_spin_orbit_coupling_eV": 1.22, "spin_orbit_coupling_included": true, "bare_ionisation_energy_eV": 5.35, "bare_electron_affinity_eV": 3.95}, "film": {"formula": "AlAs", "space_group": "F-43m", "lattice_lengths_A": [5.667, 5.667, 5.667], "face": "(110)", "cells_in_the_ending": 1, "outer_planes_before_relaxing": "AlAs, AlAs at 2.0 Å", "on_the_relaxed_bare_face": "each element's outermost atom lies at a depth of 0.0 Å for As and 0.7 Å for Al", "note": "The lattice lengths are the unstrained crystal's, and the bare levels the strained film's.", "hse06_gap_eV": 1.98, "r2scan_rvv10_gap_without_spin_orbit_coupling_eV": 1.76, "spin_orbit_coupling_included": true, "bare_ionisation_energy_eV": 5.92, "bare_electron_affinity_eV": 3.94}, "fit": "2 cells of AlAs(110) on 1 of AlInAs₂(112), with [001] along [1-10], in 48.7 Å² and 80 atoms; the film is strained by +3.7% and +3.3% in the plane and −1.7% along its normal", "values": {"valence_offset_eV": -0.51, "conduction_offset_eV": 0.07, "work_of_separation_J_per_m2": 1.78, "shortest_distance_across_A": 2.45, "interface_dipole_eV": 0.06, "alignment": "between types I and II, as the two conduction edges are nearly level"}, "standard_errors": {}, "definitions": {"valence_offset_eV": "The film's valence edge less the substrate's.", "conduction_offset_eV": "The film's conduction edge less the substrate's.", "work_of_separation_J_per_m2": "The energy to part the interface into two relaxed slabs, with the film still strained.", "shortest_distance_across_A": "The shortest distance between an atom of the substrate and one of the film.", "interface_dipole_eV": "How far joining raises the film's levels against the substrate's, from where a common vacuum level puts them."}, "search": ["the learned potential PET-MAD, with D3's dispersion, relaxed 32 placings, and has a work of separation of 1.77 J/m² for this one", "AlInAs₂ ends, before relaxing and in one cell of its face, in AlInAs₂, AlInAs₂ at 2.2 Å", "AlAs ends, before relaxing and in one cell of its face, in AlAs, AlAs at 2.0 Å", "AlInAs₂'s indices are on its ordered cell's axes, and its (112) is the (110) face of its parent zincblende"], "other_endings": [], "bonding": "shortest distance across 2.45 Å (Al–As, the film's atom first); contacts within 1.17 times their covalent radii and 0.7 Å of both atoms' shortest: Al–As 4.1 per nm² at 2.45–2.46 Å, As–Al 2.1 per nm² at 2.48 Å, As–In 2.1 per nm² at 2.62 Å", "structure": {"cell_A": [[5.855, 0.0, 0.0], [0.0, 8.311, 0.0], [0.0, 0.0, 53.76]], "symbols": "As In Al As As In Al As As In Al As As In Al As As In Al As As In Al As As In Al As As In Al As As In Al As As In Al As As In Al As Al As Al As Al As Al As Al As Al As Al As Al As Al As Al As Al As Al As Al As Al As Al As Al As Al As Al As", "substrate_atoms": 44, "positions_from_the_learned_potential_A": [[4.31, 1.82, 7.4], [5.43, 4.05, 8.16], [5.42, 8.14, 8.2], [4.11, 6.2, 7.57], [1.46, 8.08, 9.72], [2.95, 1.93, 9.67], [2.93, 6.1, 9.73], [1.48, 4.1, 9.91], [4.37, 6.02, 11.76], [5.83, 8.2, 11.9], [5.84, 4.03, 11.89], [4.35, 2.05, 11.93], [1.46, 3.96, 13.86], [2.93, 6.12, 13.94], [2.93, 1.97, 13.94], [1.46, 8.29, 14.03], [4.39, 1.9, 15.93], [5.85, 4.06, 16.02], [0.0, 8.22, 16.02], [4.39, 6.23, 16.11], [1.46, 8.14, 18.01], [2.93, 2.0, 18.1], [2.93, 6.16, 18.1], [1.46, 4.17, 18.19], [4.39, 6.08, 20.09], [0.0, 8.25, 20.18], [5.85, 4.09, 20.18], [4.39, 2.11, 20.27], [1.46, 4.02, 22.17], [2.93, 6.19, 22.26], [2.93, 2.03, 22.26], [1.46, 0.04, 22.34], [4.39, 1.95, 24.24], [5.85, 4.12, 24.33], [5.85, 8.28, 24.32], [4.39, 6.29, 24.42], [1.46, 8.2, 26.3], [2.93, 2.05, 26.41], [2.92, 6.22, 26.4], [1.46, 4.23, 26.49], [4.32, 6.13, 28.45], [0.01, 8.26, 28.48], [0.01, 4.18, 28.48], [4.45, 2.16, 28.54], [2.55, 2.07, 45.72], [1.41, 4.14, 46.36], [0.05, 4.14, 44.31], [4.49, 2.06, 44.24], [2.96, 2.07, 42.26], [1.52, 4.15, 42.28], [0.05, 4.15, 40.3], [4.47, 2.07, 40.3], [2.97, 2.07, 38.33], [1.55, 4.14, 38.33], [0.05, 4.15, 36.36], [4.47, 2.07, 36.36], [2.97, 2.07, 34.41], [1.55, 4.15, 34.4], [0.04, 4.15, 32.45], [4.48, 2.07, 32.44], [2.96, 2.11, 30.49], [1.5, 4.16, 30.47], [2.55, 6.22, 45.72], [1.41, 8.3, 46.36], [0.05, 8.3, 44.31], [4.49, 6.22, 44.24], [2.96, 6.22, 42.26], [1.52, 8.3, 42.28], [0.05, 8.3, 40.3], [4.47, 6.22, 40.3], [2.97, 6.22, 38.33], [1.55, 8.3, 38.33], [0.05, 8.3, 36.36], [4.47, 6.22, 36.36], [2.98, 6.23, 34.4], [1.55, 8.3, 34.41], [0.05, 8.31, 32.45], [4.49, 6.22, 32.43], [2.95, 6.2, 30.49], [1.63, 8.3, 30.55]], "relaxed_positions_A": [[4.31, 1.82, 7.4], [5.43, 4.05, 8.16], [5.42, 8.14, 8.2], [4.11, 6.2, 7.57], [1.46, 8.08, 9.72], [2.95, 1.93, 9.67], [2.93, 6.1, 9.73], [1.48, 4.1, 9.91], [4.37, 6.02, 11.76], [5.83, 8.2, 11.9], [5.84, 4.03, 11.89], [4.35, 2.05, 11.93], [1.46, 3.96, 13.86], [2.93, 6.12, 13.94], [2.93, 1.97, 13.94], [1.46, 8.29, 14.03], [4.39, 1.9, 15.93], [5.85, 4.06, 16.02], [0.0, 8.22, 16.02], [4.39, 6.23, 16.11], [1.46, 8.14, 18.01], [2.93, 2.0, 18.1], [2.93, 6.16, 18.1], [1.46, 4.17, 18.19], [4.39, 6.08, 20.09], [0.0, 8.25, 20.18], [5.85, 4.09, 20.18], [4.39, 2.11, 20.27], [1.46, 4.02, 22.17], [2.93, 6.19, 22.26], [2.93, 2.03, 22.26], [1.46, 0.04, 22.34], [4.39, 1.95, 24.24], [5.85, 4.12, 24.33], [5.85, 8.28, 24.32], [4.39, 6.29, 24.42], [1.46, 8.2, 26.3], [2.93, 2.05, 26.41], [2.92, 6.22, 26.4], [1.46, 4.23, 26.49], [4.32, 6.13, 28.45], [0.01, 8.26, 28.48], [0.01, 4.18, 28.48], [4.45, 2.16, 28.54], [2.55, 2.07, 45.72], [1.41, 4.14, 46.36], [0.05, 4.14, 44.31], [4.49, 2.06, 44.24], [2.96, 2.07, 42.26], [1.52, 4.15, 42.28], [0.05, 4.15, 40.3], [4.47, 2.07, 40.3], [2.97, 2.07, 38.33], [1.55, 4.14, 38.33], [0.05, 4.15, 36.36], [4.47, 2.07, 36.36], [2.97, 2.07, 34.41], [1.55, 4.15, 34.4], [0.04, 4.15, 32.45], [4.48, 2.07, 32.44], [2.96, 2.11, 30.49], [1.5, 4.16, 30.47], [2.55, 6.22, 45.72], [1.41, 8.3, 46.36], [0.05, 8.3, 44.31], [4.49, 6.22, 44.24], [2.96, 6.22, 42.26], [1.52, 8.3, 42.28], [0.05, 8.3, 40.3], [4.47, 6.22, 40.3], [2.97, 6.22, 38.33], [1.55, 8.3, 38.33], [0.05, 8.3, 36.36], [4.47, 6.22, 36.36], [2.98, 6.23, 34.4], [1.55, 8.3, 34.41], [0.05, 8.31, 32.45], [4.49, 6.22, 32.43], [2.95, 6.2, 30.49], [1.63, 8.3, 30.55]], "largest_force_eV_per_A": 0.072}, "run_times": ["structure search with the learned potential PET-MAD and D3 (80 atoms): 101 s on 16 vCPUs (Intel Xeon).", "r²SCAN+rVV10 potentials and edges of a bulk crystal in our DFT code, 2 runs (2 to 4 atoms): 4 s each on 16 vCPUs (AMD EPYC).", "HSE06 band edges of a bulk crystal in our DFT code, 2 runs (2 to 4 atoms): 6 to 7 s each on 16 vCPUs (AMD EPYC).", "r²SCAN+rVV10 relaxation of a slab in our DFT code, 3 runs (36 to 80 atoms): 48 to 71 s each on 16 vCPUs (AMD EPYC).", "r²SCAN+rVV10 single point of a slab in our DFT code, 3 runs (36 to 80 atoms): 34 to 92 s each on 16 vCPUs (AMD EPYC)."]}